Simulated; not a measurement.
{"property": "how strain changes a point defect's energies", "host": "zinc-blende GaAs", "formula": "GaAs", "defect": "Be on a site of Ga paired with an interstitial H", "symbol": "Be_Ga–H_i", "method": "Plane-wave PAW DFT, in a supercell of 256 sites with one k-point away from Γ, Gaussian smearing of 0.01 eV and no symmetry, at 0 K and without vibrations, dispersion or spin–orbit coupling. Each charge starts from its own lowest site, structure and spin, which a search of many sites, rebonded shapes and random moves had found in r²SCAN and HSE06, without strain and with an older build. HSE06 relaxed the atoms to 0.005 eV/Å without strain, and to 0.01 at each strain of the series. DD-r²SCAN and r²SCAN each moved the atoms again, without strain. Each method has its own lattice and elastic constants, and its cutoff's middle is 510 eV in HSE06, 570 eV in DD-r²SCAN and 570 eV in r²SCAN. DD-r²SCAN is a dielectric-dependent global hybrid on r²SCAN, whose 8.6% of exact exchange is the inverse of r²SCAN's optical permittivity. G₀W₀ gives only the slope of the host's gap, on r²SCAN's orbitals and lattice and among 6×6×6 k-points, and warned that its gap or screening isn't converged. Each relaxed cell was searched for lower electronic states. A strained one starts from the unstrained structure and magnetic order, so another form may come lower under strain. Dipoles come from the stress less the perfect supercell's, averaged over the defect's own symmetry.", "known_error": "Against measurements, and as a share of their mean size, HSE06 missed the volumes of 12 dopants in Si, Ge, GaAs and diamond by 20% on average, the pressure shifts of 16 levels in Si, Ge, GaAs and InP by 19%, and the traceless dipoles of 6 defects in Si and diamond by 26%, with every clear sign right. Most of those levels' shifts are largely the band's own. No other host was checked, and so no oxide or nitride.", "definitions": "Strain and stress are positive in tension. The conventional cell's a lies along x and its b in the plane of x and y, and tensors are listed as xx, yy, zz, yz, xz and xy. The elastic dipole is minus the formation energy's slope in the strain, with the atoms' chemical potentials fixed. The relaxation volume is that energy's slope in the pressure, where 1 Å³ is 6.24 meV/GPa. It's the crystal's change of volume at a fixed number of sites. An atom's listed neighbours are only its nearest, and may leave out bonds that are over about a tenth longer. Under biaxial strain the crystal is a film on the named plane with a free face, and under uniaxial stress a bar along the named direction with free sides, both by linear elasticity. Slopes are for the printed orientation under each equivalent plane or direction. The series takes at each sign the one that lowers the energy most, as if the defect could turn.", "notes": [], "host_crystal": {"space_group": "F-43m", "a_b_c_Å": {"HSE06": [5.683, 5.683, 5.683], "DD-r²SCAN": [5.658, 5.658, 5.658], "r²SCAN": [5.668, 5.668, 5.668]}, "volume_per_atom_Å3": {"HSE06": 22.95, "DD-r²SCAN": 22.64, "r²SCAN": 22.76}, "bulk_modulus_GPa": {"HSE06": 72, "DD-r²SCAN": 75, "r²SCAN": 72}, "elastic_constants_in_HSE06_GPa": {"C11": 117, "C12": 50, "C44": 60}, "band_gap_eV": {"HSE06": 1.29, "DD-r²SCAN": 1.4, "r²SCAN": 0.96}, "gap_under_pressure_meV_per_GPa": {"HSE06": 118.0, "DD-r²SCAN": 113.3, "r²SCAN": 110.7, "G₀W₀": 123.9}}, "states": [{"charge": 0, "net_spin_μB": 0, "structure_in_HSE06": {"point_group_within_0.04_Å": "3m", "in_words": "One Be has 1 H at 1.75 Å and 3 As at 2.23 Å, and lies 0.51 Å from a site of Ga, which in the perfect crystal has 4 neighbours at a mean 2.46 Å. One H lies between the sites, with 1 As at 1.53 Å and 1 Be at 1.75 Å. The host's other largest moves are As by 0.31 Å.", "nearest_atoms_Å": ["Be -0.51 0.51 -0.51", "H 0.51 -0.51 0.51", "As 1.39 -1.39 1.39", "As -1.59 -1.11 -1.58", "As 1.11 1.59 -1.58", "As -1.59 1.59 1.12"]}, "Bader_charges_and_volumes_in_HSE06": "Be +1.56 e and 2.9 Å³; H -0.36 e and 7.8 Å³; the perfect host's As -0.81 e and 29.4 Å³; the perfect host's Ga +0.81 e and 16.5 Å³", "elastic_dipole_eV": {"HSE06": [-0.6, -0.6, -0.6, -1.3, 1.3, -1.3], "DD-r²SCAN": [-0.4, -0.4, -0.4, -1.3, 1.3, -1.3], "r²SCAN": [-0.5, -0.5, -0.5, -1.2, 1.2, -1.2]}, "relaxation_volume_Å3": {"HSE06": -1.3, "DD-r²SCAN": -0.8, "r²SCAN": -1.0}, "slopes_of_the_formation_energy": {"meV_per_%_of_biaxial_strain": {"(0 0 1), (0 1 0), (1 0 0)": {"HSE06": 7, "DD-r²SCAN": 4, "r²SCAN": 5}}, "meV_per_%_of_strain_under_uniaxial_stress": {"[1 1 0], [1 0 -1], [0 1 1]": {"HSE06": 17, "DD-r²SCAN": 15, "r²SCAN": 15}, "[1 -1 0], [0 1 -1], [1 0 1]": {"HSE06": -10, "DD-r²SCAN": -11, "r²SCAN": -10}}}}], "agreement_of_the_methods": "Each of the defect's volumes and slopes has 3 methods. Of the 3 that aren't close to zero, they agree on every sign, and their range is a median 10% of the largest size.", "series_in_HSE06": {"hydrostatic_pressure": {"volume_change_%": [-1.5, 0.0, 1.5], "pressure_GPa": [1.12, 0.0, -1.04], "band_gap_eV": [1.413, 1.285, 1.158], "charge_0": {"change_in_formation_energy_meV": [-10, 0, 8], "mean_distance_from_Be_to_its_1_nearest_H_Å": [1.73, 1.752, 1.773], "mean_distance_from_H_to_its_1_nearest_As_Å": [1.523, 1.526, 1.529]}}, "biaxial_strain_on_(0 0 1)_unless_another_is_named": {"strain_%": [-2.0, -1.0, 0.0, 1.0, 2.0], "stress_GPa": [-2.67, -1.29, 0.0, 1.2, 2.32], "volume_change_per_unit_strain": 1.15, "band_gap_eV": [1.393, 1.343, 1.285, 1.115, 0.947], "charge_0": {"change_in_formation_energy_meV": [-28, -10, 0, 4, 3], "mean_distance_from_Be_to_its_1_nearest_H_Å": [1.721, 1.733, 1.752, 1.774, 1.801], "mean_distance_from_H_to_its_1_nearest_As_Å": [1.526, 1.525, 1.526, 1.528, 1.53]}}, "uniaxial_stress_along_[1 1 0]_unless_another_is_named": {"strain_%": [-1.0, 0.0, 1.0], "stress_GPa": [-1.25, 0.0, 1.19], "volume_change_per_unit_strain": 0.56, "band_gap_eV": [1.271, 1.285, 1.201], "charge_0": {"direction": ["[1 1 0]", null, "[1 -1 0]"], "change_in_formation_energy_meV": [-17, 0, -13], "mean_distance_from_Be_to_its_1_nearest_H_Å": [1.753, 1.752, 1.778], "mean_distance_from_H_to_its_1_nearest_As_Å": [1.526, 1.526, 1.527]}}}, "run_times": ["HSE06 relaxation and search for lower states of the perfect supercell, in the DFT code (256 atoms): 126 s on one H200.", "HSE06 relaxation and search for lower states, in the DFT code (257 atoms): 149 s on one H100.", "HSE06 relaxations and searches for lower states under strain of the perfect supercell, in the DFT code (256 atoms): 252 s on one H100.", "HSE06 relaxations and searches for lower states under strain of the perfect supercell, in the DFT code, 3 runs (256 atoms): 242 to 459 s each on one H200.", "HSE06 relaxations and searches for lower states under strain, in the DFT code (257 atoms): 1,099 s on one H100.", "DD-r²SCAN relaxation and search for lower states of the perfect supercell, in the DFT code (256 atoms): 180 s on one H100.", "DD-r²SCAN relaxation and search for lower states, in the DFT code (257 atoms): 183 s on one H100.", "r²SCAN relaxation and search for lower states of the perfect supercell, in the DFT code (256 atoms): 332 s on 32 vCPUs (AMD EPYC).", "r²SCAN relaxation and search for lower states, in the DFT code (257 atoms): 846 s on 32 vCPUs (AMD EPYC 9755)."]}